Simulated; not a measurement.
{"series": "Adsorption of GaMe3 on H-ended Ge", "what_changes": "the face", "about": "These values are gathered from the members' own records, and the series may have further members that aren't given here. A pair of members is compared in the methods that have both. The methods disagree on it if two put it in opposite orders, each by more than any stated margin, and it's otherwise too close to tell if one is within that margin. Signs are counted likewise. A percentage is null where the mean size is within the margin. Agreement between methods doesn't show that they're right.", "quantities": [{"quantity": "adsorption energy, in eV", "methods_and_checks": ["Plane-wave PAW DFT, with one adsorbate in a periodic slab's cell. A learned potential proposed the poses, r²SCAN+rVV10 relaxed the best, and the other functionals took its lowest structure, which they relaxed again on metals and left as it was elsewhere, so another form may be lower in them. Each value is for the lowest structure found in which the adsorbate stays whole, counted from the clean slab and the free adsorbate, and is negative for binding. A member that reacted in every start, or in effect in its lowest structure, is missing. Reactions weren't searched for and no barrier was calculated, so a member with no remark on a lower product may be only metastable too. Members can also differ in their cell, as each one's coverage shows, and unlike surfaces in their slab's thickness and in how fully they're ended."], "members": [{"member": "Ge(100)-(2×1), with one H on each dimer atom", "note": "0.8 per nm²; Ga partly bonded to the surface's H at 2.05 Å; the search also met a lower product of a reaction, at -0.57 eV in r²SCAN+rVV10; its class is unchecked against measurements", "r²SCAN+rVV10": -0.52, "rev-vdW-DF2": -0.45, "RPBE-D3": -0.43, "HSE06-D3": -0.64, "ωB97M-V": -0.56}, {"member": "Ge(110), with one H on each top Ge atom", "note": "0.7 per nm²; Ga partly bonded to the surface's H at 2.20 Å; its class is unchecked against measurements", "r²SCAN+rVV10": -0.44, "rev-vdW-DF2": -0.4, "RPBE-D3": -0.4, "HSE06-D3": -0.53, "ωB97M-V": -0.45}, {"member": "Ge(111), with one H on each top Ge atom", "note": "0.8 per nm²; Ga partly bonded to the surface's H at 2.08 Å; its class is unchecked against measurements", "r²SCAN+rVV10": -0.41, "rev-vdW-DF2": -0.38, "RPBE-D3": -0.39, "HSE06-D3": -0.54, "ωB97M-V": -0.41}], "agreement": {"margin": 0.05, "all methods": {"on_each_member's_sign": {"agree": 3, "disagree": 0}, "on_each_pair's_order": {"agree": 0, "disagree": 0, "too_close_to_tell": 3}}, "rev-vdW-DF2 against r²SCAN+rVV10": {"on_each_member's_sign": {"agree": 3, "disagree": 0}, "on_each_pair's_order": {"agree": 1, "disagree": 0, "too_close_to_tell": 2}, "mean_difference": 0.0467, "mean_absolute_difference_as_percent_of_the_mean_size": 10.2, "mean_absolute_difference_in_changes_between_members_as_percent_of_their_mean_size": 36.4}, "RPBE-D3 against r²SCAN+rVV10": {"on_each_member's_sign": {"agree": 3, "disagree": 0}, "on_each_pair's_order": {"agree": 0, "disagree": 0, "too_close_to_tell": 3}, "mean_difference": 0.05, "mean_absolute_difference_as_percent_of_the_mean_size": 10.9, "mean_absolute_difference_in_changes_between_members_as_percent_of_their_mean_size": 63.6}, "HSE06-D3 against r²SCAN+rVV10": {"on_each_member's_sign": {"agree": 3, "disagree": 0}, "on_each_pair's_order": {"agree": 2, "disagree": 0, "too_close_to_tell": 1}, "mean_difference": -0.113, "mean_absolute_difference_as_percent_of_the_mean_size": 24.8, "mean_absolute_difference_in_changes_between_members_as_percent_of_their_mean_size": 36.4}, "ωB97M-V against r²SCAN+rVV10": {"on_each_member's_sign": {"agree": 3, "disagree": 0}, "on_each_pair's_order": {"agree": 2, "disagree": 0, "too_close_to_tell": 1}, "mean_difference": -0.0167, "mean_absolute_difference_as_percent_of_the_mean_size": 3.6, "mean_absolute_difference_in_changes_between_members_as_percent_of_their_mean_size": 36.4}}}]}